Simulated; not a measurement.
{"property": "local vibrational modes of a defect", "host": "4H-SiC", "formula": "SiC", "defect": "N on a site of C paired with an interstitial O", "symbol": "N_C–O_i", "charge": "-1", "space_group_of_the_host": "P6_3mc", "series": ["Local modes of an interstitial O paired with another defect, in 4H-SiC", "Local modes of N_C–O_i in 4H-SiC, by charge", "Local modes of N_C–O_i(-1) across hosts"], "method": "Every value is calculated by DFT, and not measured, in the plane-wave PAW program VASP 6.6.1, and is in the meta-GGA r²SCAN unless it's under another method's name. The cell has 96 sites, on the lattice of r²SCAN in our DFT code, with one mean-value k-point, a cutoff of 500 eV and the PAW files C_GW_new, N_GW_new, O_GW_new and Si. Its charge has a uniform background, and its forces no correction for that. Each run began with a rough one in PBEsol, from neutral atoms, whose mismatch in charge can set off a BRMIX warning there. The form and spin that it starts from were the lowest at this charge in HSE06, in a search of many sites, shapes and spins in our DFT code, on an earlier build, in which this charge is stable for some Fermi levels. That leaves out states whose carrier spreads into the host's bands. Such a search misses a lower form in about 4% of cases. r²SCAN relaxed that start, and moved each light atom (O#1 and N#2) by ±0.02 Å along three axes. The other force constants began as the perfect supercell's in r²SCAN, with guessed springs for new bonds. Those that a local mode needs were then calculated, by further moves along it, until at least 95% of it lay along calculated moves. That analysis is by our own code. To compare methods, the screened hybrid HSE06 and the GGAs PBEsol and RPBE were each set to relax the defect in that cell, and to move it there along the highest of those modes, up to three (only the highest of a degenerate set), allowing for a small change in their shape. All keep that one lattice. Each method's own would change its values. There is no dispersion term, spin–orbit coupling, temperature or zero-point expansion of the lattice.", "lab_check": "For modes of heavier atoms, r²SCAN passed a check against 45 measured lines in semiconductors, with none in an oxide. It found no mode for one. Its harmonic values of the rest were 2.0% off on average and 9% at worst, and its changes between defects in one host were 8% off, with the right sign in 269 of the 270 that were over 3%. HSE06 was about 2% off, and PBEsol and RPBE 3 to 4% too low. Over both H and heavier atoms, 45 isotope shifts were 4.6% off. Most of the measured lines were read in abstracts, reviews and tables, and no mode in a gap of the host's bands was among them.", "known_error": "In 95 defects in oxides, nitrides and other crystals with wide gaps, a cell of about twice this size changed local modes by 0.5% on average and 2.6% at most, but for one that relaxed otherwise. A 2×2×2 k-mesh changed those of about 120 defects by 0.2% on average and 3% at most. Harder PAW files at 950 eV changed 115 defects' modes by 0.5% on average and 7% at most. Moving every atom changed three defects' by at most 0.2%. A mode near a band's edge can count as local in one cell and not in another, and one can be missed if it's weakly localised, above all in a gap, or if it lies mostly on a displaced neighbour. Under 1,000 cm⁻¹ HSE06's values, which come from its forces, are now and then rough. ", "definitions": "A local mode here lies outside the perfect crystal's phonon bands (over 1% above their top, or in a gap and 2.5% clear of them), and has at least 30% of its kinetic energy on the light atoms and their neighbours. The defect's other atoms may have modes of their own, which are given apart, and only where they were calculated and lie over 2% above the bands. The point group is that of the atoms within about 3 Å of the defect, to 0.05 Å. Modes that it makes degenerate are given as one, at their mean, since the cell's shape and its k-points can split them, and can lower the point group too. Wavenumbers are harmonic unless they're called anharmonic, and are for each element's commonest isotope. Whether a mode shows in infrared absorption or Raman scattering isn't calculated. A light atom's force constants and own wavenumbers are with every other atom held, along its three principal axes, and aren't lines of a spectrum. Its quartiles are those of the wavenumbers among which its kinetic energy along that axis is shared once all atoms move. Inside the host's bands these are rough, since they rest mostly on the perfect crystal's force constants, and are no sharp lines. A small v is a vacancy.", "notes": ["The partly guessed force constants suggest a further mode above the host's bands, on the defect's other atoms. It wasn't calculated, and may be false."], "structure_in_r²SCAN": {"shape": "One O lies between the sites, with 3 Si at 1.68 to 1.77 Å. One N lies on a 4-fold site of C, with 4 Si at 1.76 to 2.08 Å and 1 O at 2.23 Å. Those two atoms are 2.23 Å apart.", "point_group": "Cs", "atoms_Å": {"O#1": "0.000 0.000 0.000", "N#2": "1.663 -0.953 -1.132", "Si#3": "-0.134 -1.642 -0.331", "Si#4": "1.357 0.938 -0.334", "Si#5": "3.050 -1.756 -0.400", "Si#6": "-1.503 0.871 -0.357", "Si#7": "1.502 -0.863 -2.901", "C#8": "-1.772 -0.924 -1.069", "C#9": "-3.134 1.812 -0.983", "C#10": "-0.082 2.000 -1.067", "C#11": "-0.070 -3.462 -0.988"}, "largest_force_left_eV/Å": 0.005}, "electrons_in_r²SCAN": {"net_spin_μB": 0, "least_gap_within_one_spin_at_the_k_point_eV": 2.91, "energies_of_other_net_spins_above_it_unrelaxed_eV": {"2 μB": 2.97}}, "top_of_the_host's_phonon_bands_in_r²SCAN": "956 cm⁻¹, from the force constants of a perfect cell of 160 sites. Those lack the long-range field of the longest longitudinal optical waves, which may lie higher, or in a gap. Without that field a gap among the optical bands can also close, and a mode in it then isn't listed.", "local_modes": [{"r²SCAN_wavenumber_cm⁻¹": 1039, "degeneracy": 1, "lies": "9% above the host's phonon bands", "shares_of_its_kinetic_energy": {"O#1": 0.52, "C#10": 0.16, "C#8": 0.15, "Si#3": 0.04, "Si#4": 0.03}, "moves_for_a_longest_of_1": {"O#1": "0.49 0.87 0.00", "N#2": "0.03 0.05 0.00", "Si#3": "-0.01 -0.20 -0.04", "Si#4": "-0.16 -0.10 0.04", "C#8": "-0.52 -0.23 -0.25", "C#10": "0.06 -0.58 0.25"}, "changes_of_bonds_with_those_moves": {"O#1–Si#3": 1.09, "O#1–Si#4": -1.07}, "direction_of_O#1's_move": "90° from the c axis", "isotopes_in_r²SCAN": [{"change": "¹⁸O in place of ¹⁶O at O#1", "wavenumber_cm⁻¹": 1011, "shift_cm⁻¹": -28.7}], "by_method_cm⁻¹": {"r²SCAN": 1039, "HSE06": 1041, "PBEsol": 1004, "RPBE": 1009, "r²SCAN with harder PAW files at 950 eV": 1040}, "methods'_range_as_%_of_their_mean": 3.6}, {"r²SCAN_wavenumber_cm⁻¹": 664, "degeneracy": 1, "lies": "in the gap between the host's phonon bands, from 627 to 740 cm⁻¹", "motion": "It's mostly a motion of other atoms, with under a tenth of its kinetic energy on O#1 and N#2.", "shares_of_its_kinetic_energy": {"C#10": 0.18, "Si#4": 0.1, "Si#3": 0.09, "C#9": 0.08, "C#11": 0.07, "N#2": 0.06, "C#8": 0.04, "Si#7": 0.02, "O#1": 0.02}, "moves_for_a_longest_of_1": {"O#1": "-0.21 0.19 0.09", "N#2": "-0.32 0.19 0.39", "Si#3": "-0.02 -0.46 0.02", "Si#4": "0.46 0.20 0.03", "Si#5": "0.12 -0.08 -0.03", "Si#6": "0.13 0.04 -0.10", "Si#7": "0.02 -0.02 -0.22", "C#8": "-0.22 0.38 -0.04", "C#9": "-0.57 0.28 -0.21", "C#10": "-1.00 0.03 -0.04", "C#11": "-0.13 -0.57 -0.18"}, "changes_of_bonds_with_those_moves": {"O#1–Si#3": 0.63, "O#1–Si#4": 0.55, "O#1–Si#6": -0.32, "N#2–Si#5": 0.3, "N#2–Si#7": 0.57, "N#2–Si#4": -0.25, "N#2–Si#3": -0.19}, "isotopes_in_r²SCAN": [{"change": "¹⁸O in place of ¹⁶O at O#1", "wavenumber_cm⁻¹": 663, "shift_cm⁻¹": -0.8}, {"change": "¹⁵N in place of ¹⁴N at N#2", "wavenumber_cm⁻¹": 662, "shift_cm⁻¹": -1.5}], "by_method_cm⁻¹": {"r²SCAN": 664, "HSE06": 668, "PBEsol": 652, "RPBE": 655, "r²SCAN with harder PAW files at 950 eV": 664}, "methods'_range_as_%_of_their_mean": 2.6}], "light_atoms_in_r²SCAN": [{"atom": "O#1", "neighbours_Å": {"Si#3": 1.681, "Si#4": 1.683, "Si#6": 1.774}, "principal_axes": [{"axis": "-0.49 -0.87 0.00", "force_constant_eV/Å²": 44.6, "own_wavenumber_cm⁻¹": 871, "quartiles_cm⁻¹": [710, 1040, 1040]}, {"axis": "-0.87 0.49 0.07", "force_constant_eV/Å²": 29.5, "own_wavenumber_cm⁻¹": 708, "quartiles_cm⁻¹": [490, 660, 900]}, {"axis": "0.06 -0.04 1.00", "force_constant_eV/Å²": 12.6, "own_wavenumber_cm⁻¹": 463, "quartiles_cm⁻¹": [280, 370, 500]}]}, {"atom": "N#2", "neighbours_Å": {"Si#5": 1.762, "Si#7": 1.779, "Si#4": 2.075, "Si#3": 2.084}, "principal_axes": [{"axis": "0.68 -0.39 0.62", "force_constant_eV/Å²": 31.1, "own_wavenumber_cm⁻¹": 777, "quartiles_cm⁻¹": [780, 840, 870]}, {"axis": "0.53 -0.32 -0.78", "force_constant_eV/Å²": 24.0, "own_wavenumber_cm⁻¹": 683, "quartiles_cm⁻¹": [460, 760, 820]}, {"axis": "-0.51 -0.86 0.01", "force_constant_eV/Å²": 9.96, "own_wavenumber_cm⁻¹": 440, "quartiles_cm⁻¹": [330, 420, 490]}]}], "bonds_by_method_Å": {"mean from O#1 to Si#3 and Si#4": {"r²SCAN": 1.682, "HSE06": 1.681, "PBEsol": 1.695, "RPBE": 1.696, "r²SCAN with harder PAW files at 950 eV": 1.683}, "mean from N#2 to Si#5 and Si#7": {"r²SCAN": 1.77, "HSE06": 1.773, "PBEsol": 1.78, "RPBE": 1.779, "r²SCAN with harder PAW files at 950 eV": 1.772}}, "host_crystal": {"primitive_cell_Å": ["3.0779 0.0000 0.0000", "-1.5390 2.6655 0.0000", "0.0000 0.0000 10.0772"], "supercell_matrices": {"96 sites": [[4, 2, 0], [-2, 2, 0], [1, 2, 1]]}}, "run_times": ["r²SCAN relaxation, force constants and local modes, in VASP, in the small cell (97 atoms): 1,856 s on 16 vCPUs (AMD EPYC).", "HSE06 relaxation and displacements, in VASP, in the small cell (97 atoms): 1,211 s on 32 vCPUs (Intel Xeon).", "PBEsol relaxation and displacements, in VASP, in the small cell (97 atoms): 330 s on 16 vCPUs (AMD EPYC).", "RPBE relaxation and displacements, in VASP, in the small cell (97 atoms): 285 s on 16 vCPUs (AMD EPYC).", "r²SCAN relaxation and displacements, in VASP, in the small cell, with harder PAW files at 950 eV (97 atoms): 5,421 s on 16 vCPUs (AMD EPYC).", "r²SCAN single point at another spin, in VASP, in the small cell (97 atoms): 148 s on 16 vCPUs (Intel Xeon)."]}